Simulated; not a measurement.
{"series": "Ordered monolayers: R = pentafluorophenyl; hydroxylated α-Al₂O₃(0001), with 15.3 bridging OH per nm²; 3.41 molecules per nm²", "what_changes": "the head", "about": "These values are gathered from the members' own records, and the series may have further members that aren't given here. A pair of members is compared in the methods that have both. The methods disagree on it if two put it in opposite orders, each by more than any stated margin, and it's otherwise too close to tell if one is within that margin. Signs are counted likewise. A percentage is null where the mean size is within the margin. Agreement between methods doesn't show that they're right.", "quantities": [{"quantity": "the energy of the equation, per molecule, in eV", "methods_and_checks": ["Plane-wave PAW DFT in VASP 6.6.1, at 0 K with no vibrations. rev-vdW-DF2 relaxed the structures, and r²SCAN+rVV10, optB88-vdW and BEEF-vdW are single points on those. These calculations missed our marks against measured monolayers, as their changes of work function are off by 69 to 87%, mostly too negative, and their energies are unchecked. A second, harder search of 55 random layers found a packing over 0.1 eV lower for 3 of them, by up to 0.3 eV (16%). It moved their changes of work function, which depend strongly on the packing, by about 0.14 eV (12%) on average, and by up to 1.6 eV."], "members": [{"member": "O–H* + R–Si(OH)₃ → O–Si(OH)₂R* + H₂O", "note": "This layer is overcrowded: in rev-vdW-DF2 that of 2.56 per nm², at -0.58 eV a molecule, is lower even per area.", "rev-vdW-DF2": -0.32, "r²SCAN+rVV10": -0.44, "optB88-vdW": -0.61, "BEEF-vdW": 0.18}, {"member": "O–H* + R–SiMe₂(NMe₂) → O–SiMe₂R* + HNMe₂", "note": "This layer is overcrowded: in rev-vdW-DF2 that of 2.04 per nm², at -0.50 eV a molecule, is lower even per area. One of the face's O has moved by 1.1 Å under the layer, and the values include that change of the face.", "rev-vdW-DF2": 1.12, "r²SCAN+rVV10": 1.05, "optB88-vdW": 0.82, "BEEF-vdW": 1.56}], "agreement": {"margin": 0.1, "all methods": {"on_each_member's_sign": {"agree": 1, "disagree": 1}, "on_each_pair's_order": {"agree": 1, "disagree": 0}}, "r²SCAN+rVV10 against rev-vdW-DF2": {"on_each_member's_sign": {"agree": 2, "disagree": 0}, "on_each_pair's_order": {"agree": 1, "disagree": 0}, "mean_difference": -0.095, "mean_absolute_difference_as_percent_of_the_mean_size": 13.2, "mean_absolute_difference_in_changes_between_members_as_percent_of_their_mean_size": 3.5}, "optB88-vdW against rev-vdW-DF2": {"on_each_member's_sign": {"agree": 2, "disagree": 0}, "on_each_pair's_order": {"agree": 1, "disagree": 0}, "mean_difference": -0.295, "mean_absolute_difference_as_percent_of_the_mean_size": 41.0, "mean_absolute_difference_in_changes_between_members_as_percent_of_their_mean_size": 0.7}, "BEEF-vdW against rev-vdW-DF2": {"on_each_member's_sign": {"agree": 1, "disagree": 1}, "on_each_pair's_order": {"agree": 1, "disagree": 0}, "mean_difference": 0.47, "mean_absolute_difference_as_percent_of_the_mean_size": 65.3, "mean_absolute_difference_in_changes_between_members_as_percent_of_their_mean_size": 4.2}}}, {"quantity": "the change of work function, in eV", "methods_and_checks": ["Plane-wave PAW DFT in VASP 6.6.1, at 0 K with no vibrations. rev-vdW-DF2 relaxed the structures, and r²SCAN+rVV10, optB88-vdW and BEEF-vdW are single points on those. These calculations missed our marks against measured monolayers, as their changes of work function are off by 69 to 87%, mostly too negative, and their energies are unchecked. A second, harder search of 55 random layers found a packing over 0.1 eV lower for 3 of them, by up to 0.3 eV (16%). It moved their changes of work function, which depend strongly on the packing, by about 0.14 eV (12%) on average, and by up to 1.6 eV."], "members": [{"member": "O–H* + R–Si(OH)₃ → O–Si(OH)₂R* + H₂O", "note": "This layer is overcrowded: in rev-vdW-DF2 that of 2.56 per nm², at -0.58 eV a molecule, is lower even per area.", "rev-vdW-DF2": 1.84, "r²SCAN+rVV10": 1.87, "optB88-vdW": 1.85, "BEEF-vdW": 1.89}, {"member": "O–H* + R–SiMe₂(NMe₂) → O–SiMe₂R* + HNMe₂", "note": "This layer is overcrowded: in rev-vdW-DF2 that of 2.04 per nm², at -0.50 eV a molecule, is lower even per area. One of the face's O has moved by 1.1 Å under the layer, and the values include that change of the face.", "rev-vdW-DF2": 2.8, "r²SCAN+rVV10": 2.86, "optB88-vdW": 2.82, "BEEF-vdW": 2.88}], "agreement": {"margin": 0.3, "all methods": {"on_each_member's_sign": {"agree": 2, "disagree": 0}, "on_each_pair's_order": {"agree": 1, "disagree": 0}}, "r²SCAN+rVV10 against rev-vdW-DF2": {"on_each_member's_sign": {"agree": 2, "disagree": 0}, "on_each_pair's_order": {"agree": 1, "disagree": 0}, "mean_difference": 0.045, "mean_absolute_difference_as_percent_of_the_mean_size": 1.9, "mean_absolute_difference_in_changes_between_members_as_percent_of_their_mean_size": 3.1}, "optB88-vdW against rev-vdW-DF2": {"on_each_member's_sign": {"agree": 2, "disagree": 0}, "on_each_pair's_order": {"agree": 1, "disagree": 0}, "mean_difference": 0.015, "mean_absolute_difference_as_percent_of_the_mean_size": 0.6, "mean_absolute_difference_in_changes_between_members_as_percent_of_their_mean_size": 1.0}, "BEEF-vdW against rev-vdW-DF2": {"on_each_member's_sign": {"agree": 2, "disagree": 0}, "on_each_pair's_order": {"agree": 1, "disagree": 0}, "mean_difference": 0.065, "mean_absolute_difference_as_percent_of_the_mean_size": 2.8, "mean_absolute_difference_in_changes_between_members_as_percent_of_their_mean_size": 3.1}}}]}